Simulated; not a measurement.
{"material": "Ccce AuSn₄(001) on P-4m2 InGaP₂(100) [zincblende (110)]", "family": "metals on semiconductors and insulators", "design": {"substrate": "InGaP2", "film": "AuSn4", "fit": 1}, "method": "One abrupt interface between two stoichiometric slabs in vacuum, at 0 K, with the film strained to the substrate. Indices are on the axes of each space group's standard setting. Each crystal was relaxed beforehand in r²SCAN+rVV10 in VASP. The learned potential PET-MAD ranked its faces and endings, and with D3 chose the arrangement, and but for magnetic metals and some other magnets set the film's thinning and inner displacements and each slab's far face, which DFT holds as they are. r²SCAN+rVV10 in our DFT code (PAW, 480 eV, dipole correction) relaxed up to 6 Å on each side of the interface, and the same atoms of each slab alone, for up to three pairs of endings. The values are those of the pair with the highest work of separation less the cost of its two cuts, which is the potential's less what the bare slabs gain in DFT. Band edges are those of the unstrained bulk crystals in HSE06, plus any spin–orbit shift from r²SCAN in VASP, lined up by the atoms' potentials in each slab's middle, and followed to the interface along any field there.", "check_against_measurements": {"summary": "The barriers were compared with published measurements on 249 pairs, whatever face was measured and with a pair's two barriers related by its measured gap, and were 0.45 eV off for electrons and 0.53 for holes (root mean square), with the largest misses on wide gaps. Their differences between two substrates under one metal beat predicting none, though for electrons only narrowly without the gaps of over 5 eV, but those between two metals on one substrate didn't: they were 0.44 eV off against 0.38, though 70% of those measured at 0.2 eV or more had the right sign. The works were compared with those of 62 pairs, mostly from liquid drops on ceramics or glass and then raised by 28% (the median by which the solid metals' calculated surface energies exceed their liquids' measured surface tensions), and were 0.76 J/m² too high on average, most of all on nitrides, SiC and diamond, and their differences were worse than predicting none (1.04 against 0.54 J/m²). The dipole is unchecked. Where two metals' barriers were calculated to differ by 0.65 eV or more, the measured difference was typically a third of that, so a ranking of metals is the calculation's, and may not hold in real contacts. The 25 electron barriers that were calculated at 0.6 eV or less, with 1.5 eV or more for holes, were 0.5 eV too low on average. About a fifth of the library was added after this comparison: most of its magnets, ordered alloys and semimetals, every crystal of over 24 atoms, and those with Pr, Nd or a noble gas. Eleven electron barriers with those metals, seven of them Cr's, were then 0.77 eV off, or 0.43 without Cr on BN, which was 2.2 eV too low. Three more were stopped unfinished.", "properties": {"electron barrier": {"bar": "missed, with an error in a change of substrate of 0.63 eV, against a bar of 0.40 and 1.31 for predicting no change", "least_change_taken_as_resolved": "0.65 eV"}, "hole barrier": {"bar": "missed, with an error in a change of substrate of 0.80 eV, against a bar of 0.40 and 1.71 for predicting no change", "least_change_taken_as_resolved": "0.8 eV"}}, "failed": {"a barrier's change between two metals on one substrate": "an error of 0.44 eV, against a bar of 0.40 and 0.38 for predicting no change", "work of separation": "an error in a change of 1.04 J/m², against a bar of 0.45 and 0.54 for predicting no change"}}, "known_limit": "Against measurements of liquid metals on crystals with a gap, this method's works of separation did worse than predicting no change. They are those of ideal, clean faces, and can be many times the measured ones, above all on diamond, SiC and nitrides.", "warnings": ["Under this face, InGaP₂'s ordered cell has planes with unlike shares of In and Ga, where a random alloy's are alike. So its bare levels and the values belong to this ordering and ending, and needn't be the alloy's.", "InGaP₂ is a small ordered cell, which stands for a crystal whose mixed atoms are usually disordered. Its gap and band edges may differ from a random one's by a few tenths of an eV.", "Nothing tests how far the two crystals would react in time, or whether this interface could be grown. Other faces, endings or oxygen contents can give very different values."], "caution": "Some of these results are doubtful; see the notes after them.", "substrate": {"formula": "InGaP2", "space_group": "P-4m2", "lattice_lengths_A": [3.985, 3.985, 5.709], "face": "(100)", "cells_in_the_ending": 1, "outer_planes_before_relaxing": "InP, GaP at 2.0 Å", "on_the_relaxed_bare_face": "each element's outermost atom lies at a depth of 0.0 Å for P, 0.6 Å for In and 2.1 Å for Ga", "hse06_gap_eV": 1.78, "r2scan_rvv10_gap_without_spin_orbit_coupling_eV": 1.39, "spin_orbit_coupling_included": true, "bare_ionisation_energy_eV": 5.41, "bare_electron_affinity_eV": 3.63}, "film": {"formula": "AuSn4", "space_group": "Ccce", "lattice_lengths_A": [6.533, 11.803, 6.516], "face": "(001)", "cells_in_the_ending": 1, "outer_planes_before_relaxing": "Sn₂, Au at 1.1 Å, Sn₂ at 2.2 Å", "on_the_relaxed_bare_face": "each element's outermost atom lies at a depth of 0.0 Å for Sn and 1.6 Å for Au", "note": "The lattice lengths are the unstrained crystal's, and the bare levels the strained film's.", "bare_work_function_eV": 4.32}, "fit": "3 cells of AuSn₄(001) on 5 of InGaP₂(100), with [110] along [011], in 113.7 Å² and 180 atoms; the film is strained by +3.3% and −4.8% in the plane and +1.1% along its normal", "values": {"electron_barrier_eV": 1.15, "hole_barrier_eV": 0.63, "work_of_separation_J_per_m2": 0.94, "shortest_distance_across_A": 2.56, "interface_dipole_eV": -0.47}, "standard_errors": {}, "definitions": {"electron_barrier_eV": "The substrate's conduction edge less the Fermi level.", "hole_barrier_eV": "The Fermi level less the substrate's valence edge.", "work_of_separation_J_per_m2": "The energy to part the interface into two relaxed slabs, with the film still strained.", "shortest_distance_across_A": "The shortest distance between an atom of the substrate and one of the film.", "interface_dipole_eV": "How far joining raises the film's levels against the substrate's, from where a common vacuum level puts them."}, "search": ["the learned potential PET-MAD, with D3's dispersion, relaxed 32 placings of 2 pairs of endings, and has a work of separation of 0.91 J/m² for this one", "InGaP₂ ends, before relaxing and in one cell of its face, in InP, GaP at 2.0 Å", "AuSn₄ ends, before relaxing and in one cell of its face, in Sn₂, Au at 1.1 Å, Sn₂ at 2.2 Å", "InGaP₂'s indices are on its ordered cell's axes, and its (100) is the (110) face of its parent zincblende"], "other_endings": ["in the same DFT with InGaP₂ ending in GaP, InP at 2.0 Å, which ranks 0.12 J/m² behind: electron barrier 1.01 eV, hole barrier 0.77 eV, dipole −0.67 eV and work of separation 0.82 J/m², with a bare ionisation energy of 5.76 eV for InGaP₂ and Au–P nearest across (its joined cell's furthest atom, of Sn, moved 1.89 Å; less sure, for a rearranged joined cell and a rearranged bare slab)"], "bonding": "shortest distance across 2.56 Å (Sn–P, the film's atom first); contacts within 1.17 times their covalent radii and 0.7 Å of both atoms' shortest: Sn–P 4.4 per nm² at 2.56–2.64 Å, Sn–In 4.4 per nm² at 2.85–3.13 Å", "structure": {"cell_A": [[3.985, 5.709, 0.0], [-11.954, 11.418, 0.0], [0.0, 0.0, 50.4]], "symbols": "Ga P In P Ga P In P Ga P In P Ga P In P Ga P In P Ga P In P Ga P In P Ga P In P Ga P In P Ga P In P Ga P In P Ga P In P Ga P In P Ga P In P Ga P In P Ga P In P Ga P In P Ga P In P Ga P In P Ga P In P Ga P In P Ga P In P Ga P In P Ga P In P Ga P In P Ga P In P Ga P In P Ga P In P Ga P In P Ga P In P Sn Sn Au Sn Sn Sn Sn Au Sn Sn Sn Sn Au Sn Sn Sn Sn Au Sn Sn Sn Sn Au Sn Sn Sn Sn Au Sn Sn Sn Sn Au Sn Sn Sn Sn Au Sn Sn Sn Sn Au Sn Sn Sn Sn Au Sn Sn Sn Sn Au Sn Sn Sn Sn Au Sn Sn", "substrate_atoms": 120, "positions_from_the_learned_potential_A": [[-5.98, 13.92, 7.81], [-7.97, 12.87, 7.11], [-7.97, 11.43, 9.25], [-9.96, 9.89, 9.42], [-5.97, 14.26, 11.4], [-7.97, 12.94, 11.33], [-7.97, 11.42, 13.36], [-9.96, 9.87, 13.36], [-5.98, 14.27, 15.35], [-7.97, 12.97, 15.35], [-7.97, 11.42, 17.34], [-9.96, 9.87, 17.34], [-5.98, 14.27, 19.33], [-7.97, 12.97, 19.33], [-7.97, 11.42, 21.33], [-9.96, 9.87, 21.33], [-5.98, 14.27, 23.32], [-7.97, 12.97, 23.32], [-7.97, 11.41, 25.3], [-9.99, 9.88, 25.28], [-6.0, 14.28, 27.23], [-7.97, 12.93, 27.32], [-7.94, 11.23, 29.23], [-10.01, 9.81, 29.24], [-2.0, 8.21, 7.81], [-3.99, 7.16, 7.11], [-3.98, 5.73, 9.25], [-1.99, 9.89, 9.42], [-1.99, 8.55, 11.4], [-3.98, 7.23, 11.33], [-3.98, 5.71, 13.36], [-1.99, 9.87, 13.36], [-1.99, 8.56, 15.35], [-3.98, 7.26, 15.35], [-3.98, 5.71, 17.34], [-1.99, 9.87, 17.34], [-1.99, 8.56, 19.33], [-3.98, 7.26, 19.33], [-3.98, 5.71, 21.33], [-1.99, 9.87, 21.33], [-1.99, 8.56, 23.32], [-3.98, 7.26, 23.32], [-3.98, 5.69, 25.31], [-2.0, 9.87, 25.28], [-2.01, 8.56, 27.24], [-3.98, 7.23, 27.31], [-4.05, 5.72, 29.39], [-2.08, 9.91, 29.19], [-5.98, 8.21, 7.81], [-3.99, 12.87, 7.11], [-3.98, 11.43, 9.25], [-5.98, 9.89, 9.42], [-5.97, 8.55, 11.4], [-3.98, 12.94, 11.33], [-3.98, 11.42, 13.36], [-5.98, 9.87, 13.36], [-5.98, 8.56, 15.35], [-3.98, 12.97, 15.35], [-3.98, 11.42, 17.34], [-5.98, 9.87, 17.34], [-5.98, 8.56, 19.33], [-3.98, 12.97, 19.33], [-3.98, 11.42, 21.33], [-5.98, 9.87, 21.33], [-5.98, 8.56, 23.32], [-3.98, 12.97, 23.32], [-3.97, 11.44, 25.33], [-5.96, 9.89, 25.27], [-5.92, 8.6, 27.24], [-3.96, 13.03, 27.3], [-4.0, 11.67, 29.46], [-5.83, 9.82, 29.27], [-9.97, 13.92, 7.81], [-0.0, 1.45, 7.11], [0.0, 0.02, 9.25], [1.99, 4.18, 9.42], [-9.96, 14.26, 11.4], [0.0, 1.52, 11.33], [0.0, 0.0, 13.36], [1.99, 4.16, 13.36], [1.99, 2.85, 15.35], [-0.0, 1.55, 15.35], [0.0, 0.0, 17.34], [1.99, 4.16, 17.34], [1.99, 2.85, 19.33], [-0.0, 1.55, 19.33], [0.0, 0.0, 21.33], [1.99, 4.16, 21.33], [1.99, 2.85, 23.32], [-0.0, 1.55, 23.32], [3.96, 5.73, 25.34], [1.98, 4.16, 25.29], [-9.97, 14.26, 27.24], [-0.03, 1.55, 27.36], [-0.04, 0.07, 29.48], [1.95, 4.14, 29.2], [-2.0, 2.5, 7.81], [-0.0, 7.16, 7.11], [0.0, 5.73, 9.25], [-1.99, 4.18, 9.42], [-1.99, 2.84, 11.4], [0.0, 7.23, 11.33], [-0.0, 5.71, 13.36], [-1.99, 4.16, 13.36], [-1.99, 2.85, 15.35], [-0.0, 7.26, 15.35], [-0.0, 5.71, 17.34], [-1.99, 4.16, 17.34], [-1.99, 2.85, 19.33], [-0.0, 7.26, 19.33], [-0.0, 5.71, 21.33], [-1.99, 4.16, 21.33], [-1.99, 2.85, 23.32], [-0.0, 7.26, 23.32], [-0.0, 5.75, 25.37], [-1.98, 4.17, 25.3], [-2.01, 2.93, 27.32], [-0.01, 7.28, 27.41], [0.05, 5.85, 29.6], [-1.99, 4.21, 29.36], [-4.27, 4.39, 43.27], [-0.75, 5.34, 43.29], [-0.53, 7.72, 41.94], [1.85, 6.48, 41.19], [-2.9, 8.97, 41.2], [-3.51, 3.76, 40.01], [-1.51, 5.96, 40.01], [0.81, 4.86, 38.9], [1.33, 7.49, 37.85], [-2.37, 7.95, 37.85], [-3.98, 4.64, 36.74], [-1.05, 5.1, 36.74], [-0.46, 7.71, 35.58], [1.8, 6.53, 34.51], [-2.85, 8.79, 34.72], [-3.18, 3.71, 33.29], [-1.36, 6.24, 33.08], [0.85, 4.72, 32.63], [-2.11, 2.14, 31.01], [-2.45, 8.41, 31.25], [-6.93, 10.1, 43.27], [-3.4, 11.05, 43.29], [-7.17, 7.72, 41.94], [-4.79, 6.48, 41.19], [-5.56, 14.68, 41.2], [-6.17, 9.47, 40.01], [-4.17, 11.67, 40.01], [-1.85, 10.57, 38.9], [-5.31, 7.49, 37.85], [-5.03, 13.66, 37.85], [-6.64, 10.35, 36.74], [-3.7, 10.81, 36.74], [-7.12, 7.69, 35.65], [-4.75, 6.6, 34.6], [-5.55, 14.44, 34.71], [-6.03, 9.28, 33.45], [-4.09, 11.65, 33.43], [-1.68, 10.5, 32.8], [-5.4, 7.84, 31.0], [-5.24, 13.91, 31.17], [2.37, 4.39, 43.27], [-10.04, 11.05, 43.29], [-9.82, 13.43, 41.94], [-7.44, 12.18, 41.19], [-0.24, 3.26, 41.2], [-8.82, 15.18, 40.01], [-10.81, 11.67, 40.01], [-8.49, 10.57, 38.9], [-7.97, 13.2, 37.85], [0.28, 2.24, 37.85], [2.66, 4.64, 36.74], [-10.34, 10.81, 36.74], [-9.8, 13.41, 35.66], [-7.48, 12.22, 34.6], [-0.25, 3.09, 34.65], [-8.74, 15.02, 33.51], [-10.82, 11.7, 33.47], [-8.48, 10.34, 32.75], [-7.94, 12.83, 31.58], [1.22, 2.48, 31.08]], "relaxed_positions_A": [[-5.98, 13.92, 7.81], [-7.97, 12.87, 7.11], [-7.97, 11.43, 9.25], [-9.96, 9.89, 9.42], [-5.97, 14.26, 11.4], [-7.97, 12.94, 11.33], [-7.97, 11.42, 13.36], [-9.96, 9.87, 13.36], [-5.98, 14.27, 15.35], [-7.97, 12.97, 15.35], [-7.97, 11.42, 17.34], [-9.96, 9.87, 17.34], [-5.98, 14.27, 19.33], [-7.97, 12.97, 19.33], [-7.97, 11.42, 21.33], [-9.96, 9.87, 21.33], [-5.98, 14.27, 23.32], [-7.97, 12.97, 23.32], [-7.98, 11.41, 25.31], [-9.99, 9.89, 25.28], [-6.0, 14.28, 27.24], [-7.97, 12.93, 27.33], [-7.96, 11.23, 29.24], [-10.02, 9.81, 29.25], [-2.0, 8.21, 7.81], [-3.99, 7.16, 7.11], [-3.98, 5.73, 9.25], [-1.99, 9.89, 9.42], [-1.99, 8.55, 11.4], [-3.98, 7.23, 11.33], [-3.98, 5.71, 13.36], [-1.99, 9.87, 13.36], [-1.99, 8.56, 15.35], [-3.98, 7.26, 15.35], [-3.98, 5.71, 17.34], [-1.99, 9.87, 17.34], [-1.99, 8.56, 19.33], [-3.98, 7.26, 19.33], [-3.98, 5.71, 21.33], [-1.99, 9.87, 21.33], [-1.99, 8.56, 23.32], [-3.98, 7.26, 23.32], [-3.98, 5.69, 25.3], [-2.0, 9.87, 25.27], [-2.01, 8.56, 27.23], [-3.97, 7.23, 27.3], [-4.03, 5.72, 29.38], [-2.08, 9.94, 29.15], [-5.98, 8.21, 7.81], [-3.99, 12.87, 7.11], [-3.98, 11.43, 9.25], [-5.98, 9.89, 9.42], [-5.97, 8.55, 11.4], [-3.98, 12.94, 11.33], [-3.98, 11.42, 13.36], [-5.98, 9.87, 13.36], [-5.98, 8.56, 15.35], [-3.98, 12.97, 15.35], [-3.98, 11.42, 17.34], [-5.98, 9.87, 17.34], [-5.98, 8.56, 19.33], [-3.98, 12.97, 19.33], [-3.98, 11.42, 21.33], [-5.98, 9.87, 21.33], [-5.98, 8.56, 23.32], [-3.98, 12.97, 23.32], [-3.98, 11.44, 25.33], [-5.97, 9.89, 25.28], [-5.93, 8.59, 27.24], [-3.97, 13.02, 27.29], [-4.01, 11.66, 29.45], [-5.84, 9.82, 29.27], [-9.97, 13.92, 7.81], [-0.0, 1.45, 7.11], [0.0, 0.02, 9.25], [1.99, 4.18, 9.42], [-9.96, 14.26, 11.4], [0.0, 1.52, 11.33], [0.0, 0.0, 13.36], [1.99, 4.16, 13.36], [1.99, 2.85, 15.35], [0.0, 1.55, 15.35], [0.0, 0.0, 17.34], [1.99, 4.16, 17.34], [1.99, 2.85, 19.33], [0.0, 1.55, 19.33], [0.0, 0.0, 21.33], [1.99, 4.16, 21.33], [1.99, 2.85, 23.32], [0.0, 1.55, 23.32], [3.96, 5.73, 25.34], [1.98, 4.16, 25.3], [-9.97, 14.26, 27.26], [-0.03, 1.55, 27.36], [-0.02, 0.1, 29.5], [1.98, 4.16, 29.22], [-2.0, 2.5, 7.81], [-0.0, 7.16, 7.11], [0.0, 5.73, 9.25], [-1.99, 4.18, 9.42], [-1.99, 2.84, 11.4], [0.0, 7.23, 11.33], [0.0, 5.71, 13.36], [-1.99, 4.16, 13.36], [-1.99, 2.85, 15.35], [0.0, 7.26, 15.35], [0.0, 5.71, 17.34], [-1.99, 4.16, 17.34], [-1.99, 2.85, 19.33], [0.0, 7.26, 19.33], [0.0, 5.71, 21.33], [-1.99, 4.16, 21.33], [-1.99, 2.85, 23.32], [0.0, 7.26, 23.32], [0.0, 5.74, 25.37], [-1.98, 4.16, 25.3], [-2.02, 2.91, 27.32], [-0.02, 7.26, 27.41], [0.04, 5.83, 29.62], [-1.99, 4.19, 29.36], [-4.25, 4.5, 43.37], [-0.72, 5.45, 43.38], [-0.5, 7.83, 42.04], [1.88, 6.58, 41.28], [-2.88, 9.08, 41.3], [-3.49, 3.87, 40.11], [-1.49, 6.07, 40.11], [0.83, 4.97, 39.0], [1.35, 7.6, 37.94], [-2.35, 8.06, 37.95], [-3.96, 4.75, 36.84], [-1.02, 5.21, 36.84], [-0.4, 7.81, 35.65], [1.81, 6.51, 34.55], [-2.84, 8.81, 34.82], [-3.19, 3.7, 33.28], [-1.35, 6.34, 33.01], [0.81, 4.7, 32.68], [-2.13, 2.13, 31.01], [-2.42, 8.48, 31.21], [-6.91, 10.21, 43.37], [-3.38, 11.16, 43.38], [-7.14, 7.83, 42.04], [-4.76, 6.58, 41.28], [-5.53, 14.79, 41.3], [-6.15, 9.58, 40.11], [-4.15, 11.78, 40.11], [-1.83, 10.68, 39.0], [-5.29, 7.6, 37.94], [-5.01, 13.77, 37.95], [-6.62, 10.45, 36.84], [-3.68, 10.91, 36.84], [-7.08, 7.81, 35.75], [-4.75, 6.6, 34.67], [-5.55, 14.52, 34.81], [-6.02, 9.23, 33.45], [-4.11, 11.68, 33.57], [-1.71, 10.52, 32.85], [-5.38, 7.86, 30.98], [-5.13, 13.92, 31.14], [2.39, 4.5, 43.37], [-10.02, 11.16, 43.38], [-9.8, 13.54, 42.04], [-7.42, 12.29, 41.28], [-0.22, 3.37, 41.3], [-8.8, 15.29, 40.11], [-10.79, 11.78, 40.11], [-8.47, 10.68, 39.0], [-7.95, 13.31, 37.94], [0.3, 2.35, 37.95], [2.68, 4.75, 36.84], [-10.32, 10.91, 36.84], [-9.78, 13.51, 35.74], [-7.49, 12.25, 34.65], [-0.3, 3.16, 34.77], [-8.73, 15.01, 33.5], [-10.81, 11.75, 33.53], [-8.46, 10.35, 32.8], [-7.86, 12.84, 31.59], [1.26, 2.48, 31.09]], "largest_force_eV_per_A": 0.034}, "notes_on_the_results": {"warnings": ["Alone, the slab of AuSn₄ has rearranged, moving an atom of Sn by 1.4 Å. Its bare levels are that slab's, and the work is measured against it."]}, "run_times": ["structure search with the learned potential PET-MAD and D3 (180 atoms): 475 s on 16 vCPUs (AMD EPYC).", "r²SCAN+rVV10 potentials and edges of a bulk crystal in our DFT code (4 atoms): 5 s on 16 vCPUs (AMD EPYC).", "HSE06 band edges of a bulk crystal in our DFT code (4 atoms): 8 s on 16 vCPUs (AMD EPYC).", "r²SCAN+rVV10 relaxation of a slab in our DFT code, 5 runs (60 to 180 atoms): 98 to 1,602 s each on 16 vCPUs (AMD EPYC).", "r²SCAN+rVV10 single point of a slab in our DFT code, 2 runs (180 atoms): 229 to 277 s each on 60 vCPUs (AMD EPYC, Intel Xeon).", "r²SCAN+rVV10 single point of a slab in our DFT code, 3 runs (60 to 120 atoms): 82 to 126 s each on 16 vCPUs (AMD EPYC)."]}